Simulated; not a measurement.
{"material": "Pna2₁ CdP₂(100) on Fm-3m SrTe(100)", "family": "junctions of semiconductors and insulators", "design": {"substrate": "SrTe", "film": "CdP2", "fit": 1}, "method": "One abrupt interface between two stoichiometric slabs in vacuum, at 0 K, with the film strained to the substrate. Indices are on the axes of each space group's standard setting. Each crystal was relaxed beforehand in r²SCAN+rVV10 in VASP. The learned potential PET-MAD ranked its faces and endings, and with D3 chose the arrangement, and but for magnetic metals and some other magnets set the film's thinning and inner displacements and each slab's far face, which DFT holds as they are. r²SCAN+rVV10 in our DFT code (PAW, 480 eV, dipole correction) relaxed up to 6 Å on each side of the interface, and the same atoms of each slab alone, for up to three pairs of endings. The values are those of the pair with the highest work of separation less the cost of its two cuts, which is the potential's less what the bare slabs gain in DFT. Band edges are those of the unstrained bulk crystals in HSE06, plus any spin–orbit shift from r²SCAN in VASP, lined up by the atoms' potentials in each slab's middle, and followed to the interface along any field there.", "check_against_measurements": {"summary": "The valence offsets were compared with published measurements on 103 pairs, whatever face was measured, and the conduction offsets on 40, many of them derived from measured gaps. They were 0.91 and 0.93 eV off (root mean square). Half of the valence offsets were within 0.38 eV, but 19 missed by over 1 eV, and the worst by 3.9 eV. Sorted afterwards, those with a face that is said to be made neutral by a partly filled plane, or with a warning of a field, did no better than predicting no change, and those with a gap of over 6 eV were about 1.2 eV off. The work and the dipole are unchecked. About a fifth of the library was added after this comparison: most of its magnets, ordered alloys and semimetals, every crystal of over 24 atoms, and those with Pr, Nd or a noble gas.", "properties": {"valence offset": {"bar": "missed, with a mean error in a change of 0.92 eV, against a bar of 0.35 and 1.76 for predicting no change", "least_change_taken_as_resolved": "0.95 eV"}, "conduction offset": {"bar": "missed, with a mean error in a change of 0.70 eV, against a bar of 0.35 and 1.42 for predicting no change", "least_change_taken_as_resolved": "0.95 eV"}}}, "known_limit": "Our DFT code often warns that a k-mesh, which is shifted off Γ, lacks the crystal's symmetry. For 107 bulk crystals with that warning, the HSE06 gaps were within 0.1 eV of VASP's. Its effect on the slabs is untested.", "warnings": ["Nothing tests how far the two crystals would react in time, or whether this interface could be grown. Other faces, endings or oxygen contents can give very different values."], "substrate": {"formula": "SrTe", "space_group": "Fm-3m", "lattice_lengths_A": [6.679, 6.679, 6.679], "face": "(100)", "cells_in_the_ending": 1, "outer_planes_before_relaxing": "SrTe, SrTe at 3.3 Å", "on_the_relaxed_bare_face": "each element's outermost atom lies at a depth of 0.0 Å for Te and 0.1 Å for Sr", "hse06_gap_eV": 2.2, "r2scan_rvv10_gap_without_spin_orbit_coupling_eV": 2.1, "spin_orbit_coupling_included": true, "bare_ionisation_energy_eV": 4.62, "bare_electron_affinity_eV": 2.42}, "film": {"formula": "CdP2", "space_group": "Pna2_1", "lattice_lengths_A": [9.919, 5.402, 5.17], "face": "(100)", "cells_in_the_ending": 1, "outer_planes_before_relaxing": "Cd, P at 0.3 Å, P₂ at 1.5 Å, P at 2.7 Å", "on_the_relaxed_bare_face": "each element's outermost atom lies at a depth of 0.0 Å for P and 0.3 Å for Cd", "note": "The lattice lengths are the unstrained crystal's, and the bare levels the strained film's.", "hse06_gap_eV": 2.12, "r2scan_rvv10_gap_without_spin_orbit_coupling_eV": 1.6, "spin_orbit_coupling_included": true, "bare_ionisation_energy_eV": 5.03, "bare_electron_affinity_eV": 2.91}, "fit": "4 cells of CdP₂(100) on 5 of SrTe(100), with [010] along [01-3], in 111.5 Å² and 156 atoms; the film is strained by +2.1% and −2.3% in the plane and +0.2% along its normal", "values": {"valence_offset_eV": 0.31, "conduction_offset_eV": 0.23, "work_of_separation_J_per_m2": 0.48, "shortest_distance_across_A": 2.99, "interface_dipole_eV": 0.72, "alignment": "staggered (type II), with the lower conduction edge in SrTe and the higher valence edge in CdP₂"}, "standard_errors": {}, "definitions": {"valence_offset_eV": "The film's valence edge less the substrate's.", "conduction_offset_eV": "The film's conduction edge less the substrate's.", "work_of_separation_J_per_m2": "The energy to part the interface into two relaxed slabs, with the film still strained.", "shortest_distance_across_A": "The shortest distance between an atom of the substrate and one of the film.", "interface_dipole_eV": "How far joining raises the film's levels against the substrate's, from where a common vacuum level puts them."}, "search": ["the learned potential PET-MAD, with D3's dispersion, relaxed 32 placings, and has a work of separation of 0.49 J/m² for this one", "SrTe ends, before relaxing and in one cell of its face, in SrTe, SrTe at 3.3 Å", "CdP₂ ends, before relaxing and in one cell of its face, in Cd, P at 0.3 Å, P₂ at 1.5 Å, P at 2.7 Å"], "other_endings": [], "bonding": "shortest distance across 2.99 Å (Cd–Te, the film's atom first); contacts within 1.17 times their covalent radii and 0.7 Å of both atoms' shortest: Cd–Te 3.6 per nm² at 2.99–3.22 Å, P–Sr 3.6 per nm² at 3.10–3.50 Å, Cd–Sr 3.6 per nm² at 3.39–3.62 Å", "structure": {"cell_A": [[4.723, 9.446, 0.0], [-9.446, 4.723, 0.0], [0.0, 0.0, 50.4]], "symbols": "Sr Te Sr Te Sr Te Sr Te Sr Te Sr Te Sr Te Sr Te Sr Te Sr Te Sr Te Sr Te Sr Te Sr Te Sr Te Sr Te Sr Te Sr Te Sr Te Sr Te Sr Te Sr Te Sr Te Sr Te Sr Te Sr Te Sr Te Sr Te Sr Te Sr Te Cd P P P P Cd Cd P P P P Cd Cd P P P P Cd Cd P P P P Cd Cd P P P P Cd Cd P P P P Cd Cd P P P P Cd Cd P P P P Cd Cd P P P P Cd Cd P P P P Cd Cd P P P P Cd Cd P P P P Cd Cd P P P P Cd Cd P P P P Cd Cd P P P P Cd Cd P P P P Cd", "substrate_atoms": 60, "positions_from_the_learned_potential_A": [[-2.36, 7.09, 6.79], [-4.72, 4.73, 6.66], [-4.72, 4.73, 10.0], [-2.36, 7.09, 10.04], [-2.36, 7.08, 13.35], [-4.72, 4.72, 13.35], [-4.72, 4.72, 16.69], [-2.36, 7.08, 16.69], [-2.35, 7.0, 20.03], [-4.75, 4.72, 20.03], [-4.78, 4.67, 23.38], [-2.28, 6.81, 23.45], [-2.36, 11.81, 6.79], [-4.72, 9.45, 6.66], [-4.72, 9.45, 10.0], [-2.36, 11.81, 10.04], [-2.36, 11.81, 13.35], [-4.72, 9.45, 13.35], [-4.72, 9.45, 16.69], [-2.36, 11.81, 16.69], [-2.41, 11.83, 20.0], [-4.68, 9.41, 20.03], [-4.64, 9.5, 23.35], [-2.5, 11.87, 23.33], [-7.08, 7.09, 6.79], [-9.44, 4.73, 6.66], [-9.44, 4.73, 10.0], [-7.08, 7.09, 10.04], [-7.08, 7.08, 13.35], [-9.45, 4.72, 13.35], [0.0, 0.0, 16.69], [-7.08, 7.08, 16.69], [-7.05, 7.1, 20.02], [0.02, 0.08, 20.04], [-0.14, 0.19, 23.4], [-6.95, 7.14, 23.51], [2.37, 7.09, 6.79], [0.0, 4.73, 6.66], [0.01, 4.73, 10.0], [2.36, 7.09, 10.04], [2.36, 7.08, 13.35], [0.0, 4.72, 13.35], [0.0, 4.72, 16.69], [2.36, 7.08, 16.69], [2.39, 7.1, 19.95], [0.02, 4.67, 20.05], [0.25, 4.75, 23.36], [2.47, 7.19, 23.11], [-2.36, 2.36, 6.79], [0.0, 9.45, 6.66], [0.01, 9.45, 10.0], [-2.36, 2.37, 10.04], [-2.36, 2.36, 13.35], [0.0, 9.45, 13.35], [0.0, 9.45, 16.69], [-2.36, 2.36, 16.69], [-2.41, 2.34, 20.01], [-0.08, 9.43, 20.0], [-0.12, 9.27, 23.25], [-2.65, 2.29, 23.29], [-2.1, 9.19, 43.49], [0.28, 10.04, 43.74], [-0.14, 11.7, 42.41], [-3.64, 10.85, 42.35], [-2.01, 11.7, 41.2], [-7.54, 4.68, 40.84], [-1.64, 10.59, 38.97], [-0.81, 8.17, 38.61], [-4.78, 2.54, 37.47], [-3.7, 10.61, 37.4], [-5.8, 4.07, 36.25], [-3.52, 12.72, 35.9], [-2.34, 9.18, 34.0], [0.11, 9.98, 33.64], [-0.15, 11.8, 32.49], [-3.6, 10.81, 32.42], [-1.99, 11.71, 31.28], [-7.55, 4.69, 30.92], [-1.66, 10.63, 29.02], [-0.83, 8.23, 28.66], [-4.73, 2.55, 27.53], [-3.77, 10.59, 27.51], [-5.57, 4.19, 26.33], [-3.2, 12.61, 26.11], [-4.46, 4.46, 43.49], [-2.08, 5.32, 43.74], [-2.51, 6.97, 42.41], [-6.0, 6.13, 42.35], [-4.37, 6.98, 41.2], [-5.17, 9.4, 40.84], [-4.0, 5.87, 38.97], [-3.17, 3.44, 38.61], [-2.41, 7.26, 37.47], [-6.06, 5.89, 37.4], [-3.44, 8.79, 36.25], [-5.88, 8.0, 35.9], [-4.7, 4.46, 34.0], [-2.26, 5.25, 33.64], [-2.51, 7.07, 32.49], [-5.96, 6.08, 32.42], [-4.35, 6.99, 31.28], [-5.18, 9.42, 30.92], [-3.91, 5.76, 29.15], [-3.07, 3.38, 28.66], [-2.54, 7.38, 27.65], [-5.97, 5.85, 27.63], [-3.43, 8.87, 26.27], [-5.92, 7.92, 26.2], [2.62, 6.82, 43.49], [-4.44, 12.4, 43.74], [4.58, 9.34, 42.41], [1.08, 8.49, 42.35], [2.72, 9.34, 41.2], [-2.81, 2.31, 40.84], [3.08, 8.23, 38.97], [-5.53, 10.53, 38.61], [-0.05, 0.18, 37.47], [1.03, 8.25, 37.4], [-1.08, 1.71, 36.25], [1.2, 10.36, 35.9], [2.38, 6.82, 34.0], [-4.62, 12.34, 33.64], [4.57, 9.43, 32.49], [1.13, 8.45, 32.42], [2.73, 9.35, 31.28], [-2.82, 2.33, 30.92], [3.0, 8.3, 28.95], [-5.64, 10.58, 28.72], [0.03, 0.12, 27.49], [0.95, 8.21, 27.29], [-0.76, 1.71, 26.22], [1.51, 10.5, 26.08], [0.26, 2.1, 43.49], [-6.8, 7.68, 43.74], [2.22, 4.61, 42.41], [-1.28, 3.77, 42.35], [0.35, 4.62, 41.2], [-0.45, 7.04, 40.84], [0.72, 3.51, 38.97], [-7.89, 5.81, 38.61], [2.31, 4.9, 37.47], [-1.33, 3.53, 37.4], [1.29, 6.43, 36.25], [-1.16, 5.64, 35.9], [0.02, 2.1, 34.0], [-6.98, 7.61, 33.64], [2.21, 4.71, 32.49], [-1.23, 3.72, 32.42], [0.37, 4.62, 31.28], [-0.46, 7.05, 30.92], [0.72, 3.44, 29.08], [-7.87, 5.75, 28.72], [2.22, 4.9, 27.6], [-1.25, 3.48, 27.4], [1.24, 6.34, 26.25], [-1.33, 5.76, 26.19]], "relaxed_positions_A": [[-2.36, 7.09, 6.79], [-4.72, 4.73, 6.66], [-4.72, 4.73, 10.0], [-2.36, 7.09, 10.04], [-2.36, 7.08, 13.35], [-4.72, 4.72, 13.35], [-4.72, 4.72, 16.69], [-2.36, 7.08, 16.69], [-2.36, 7.02, 20.03], [-4.75, 4.72, 20.02], [-4.77, 4.69, 23.39], [-2.28, 6.85, 23.43], [-2.36, 11.81, 6.79], [-4.72, 9.45, 6.66], [-4.72, 9.45, 10.0], [-2.36, 11.81, 10.04], [-2.36, 11.81, 13.35], [-4.72, 9.45, 13.35], [-4.72, 9.45, 16.69], [-2.36, 11.81, 16.69], [-2.41, 11.84, 20.01], [-4.68, 9.41, 20.03], [-4.62, 9.5, 23.37], [-2.48, 11.88, 23.32], [-7.08, 7.09, 6.79], [-9.44, 4.73, 6.66], [-9.44, 4.73, 10.0], [-7.08, 7.09, 10.04], [-7.08, 7.08, 13.35], [-9.45, 4.72, 13.35], [0.0, 0.0, 16.69], [-7.08, 7.08, 16.69], [-7.05, 7.1, 20.03], [0.02, 0.07, 20.03], [-0.13, 0.2, 23.4], [-6.97, 7.14, 23.51], [2.37, 7.09, 6.79], [0.0, 4.73, 6.66], [0.01, 4.73, 10.0], [2.36, 7.09, 10.04], [2.36, 7.08, 13.35], [0.0, 4.72, 13.35], [0.0, 4.72, 16.69], [2.36, 7.08, 16.69], [2.39, 7.1, 19.96], [0.02, 4.69, 20.03], [0.22, 4.75, 23.34], [2.48, 7.19, 23.12], [-2.36, 2.36, 6.79], [0.0, 9.45, 6.66], [0.01, 9.45, 10.0], [-2.36, 2.37, 10.04], [-2.36, 2.36, 13.35], [0.0, 9.45, 13.35], [0.0, 9.45, 16.69], [-2.36, 2.36, 16.69], [-2.41, 2.35, 20.01], [-0.06, 9.43, 19.99], [-0.11, 9.31, 23.25], [-2.62, 2.32, 23.27], [-2.1, 9.16, 43.53], [0.28, 10.01, 43.79], [-0.14, 11.67, 42.45], [-3.64, 10.82, 42.4], [-2.01, 11.67, 41.25], [-7.54, 4.65, 40.89], [-1.64, 10.56, 39.01], [-0.81, 8.14, 38.66], [-4.78, 2.51, 37.51], [-3.7, 10.58, 37.44], [-5.8, 4.04, 36.3], [-3.52, 12.69, 35.94], [-2.34, 9.15, 34.04], [0.11, 9.95, 33.68], [-0.15, 11.77, 32.54], [-3.6, 10.78, 32.47], [-1.99, 11.68, 31.33], [-7.55, 4.66, 30.97], [-1.66, 10.62, 29.04], [-0.84, 8.21, 28.69], [-4.74, 2.55, 27.55], [-3.77, 10.59, 27.54], [-5.58, 4.19, 26.34], [-3.22, 12.62, 26.12], [-4.46, 4.43, 43.53], [-2.08, 5.29, 43.79], [-2.51, 6.94, 42.45], [-6.0, 6.1, 42.4], [-4.37, 6.95, 41.25], [-5.17, 9.37, 40.89], [-4.0, 5.84, 39.01], [-3.17, 3.41, 38.66], [-2.41, 7.23, 37.51], [-6.06, 5.86, 37.44], [-3.44, 8.76, 36.3], [-5.88, 7.97, 35.94], [-4.7, 4.43, 34.04], [-2.26, 5.22, 33.68], [-2.52, 7.04, 32.54], [-5.96, 6.05, 32.47], [-4.35, 6.96, 31.33], [-5.18, 9.39, 30.97], [-3.92, 5.76, 29.16], [-3.08, 3.36, 28.69], [-2.55, 7.37, 27.65], [-5.98, 5.85, 27.65], [-3.44, 8.88, 26.28], [-5.92, 7.92, 26.21], [2.62, 6.79, 43.53], [-4.44, 12.37, 43.79], [4.58, 9.31, 42.45], [1.08, 8.46, 42.4], [2.72, 9.31, 41.25], [-2.81, 2.28, 40.89], [3.08, 8.2, 39.01], [-5.53, 10.5, 38.66], [-0.05, 0.15, 37.51], [1.03, 8.22, 37.44], [-1.08, 1.68, 36.3], [1.2, 10.33, 35.94], [2.38, 6.79, 34.04], [-4.62, 12.31, 33.68], [4.57, 9.4, 32.54], [1.13, 8.42, 32.47], [2.73, 9.32, 31.33], [-2.82, 2.3, 30.97], [3.01, 8.28, 28.98], [-5.63, 10.55, 28.74], [0.02, 0.13, 27.5], [0.95, 8.2, 27.35], [-0.78, 1.72, 26.23], [1.5, 10.45, 26.15], [0.26, 2.07, 43.53], [-6.8, 7.65, 43.79], [2.22, 4.58, 42.45], [-1.28, 3.74, 42.4], [0.35, 4.59, 41.25], [-0.45, 7.01, 40.89], [0.72, 3.48, 39.01], [-7.89, 5.78, 38.66], [2.31, 4.87, 37.51], [-1.33, 3.5, 37.44], [1.29, 6.4, 36.3], [-1.16, 5.61, 35.94], [0.02, 2.07, 34.04], [-6.98, 7.58, 33.68], [2.21, 4.68, 32.54], [-1.23, 3.69, 32.47], [0.37, 4.59, 31.33], [-0.46, 7.02, 30.97], [0.71, 3.42, 29.11], [-7.88, 5.73, 28.75], [2.21, 4.89, 27.62], [-1.26, 3.48, 27.43], [1.29, 6.37, 26.25], [-1.28, 5.77, 26.21]], "largest_force_eV_per_A": 0.04}, "run_times": ["structure search with the learned potential PET-MAD and D3 (156 atoms): 281 s on 16 vCPUs (Intel Xeon).", "r²SCAN+rVV10 potentials and edges of a bulk crystal in our DFT code, 2 runs (2 to 12 atoms): 7 s each on 16 vCPUs (AMD EPYC).", "HSE06 band edges of a bulk crystal in our DFT code, 2 runs (2 to 12 atoms): 7 to 13 s each on 16 vCPUs (AMD EPYC).", "r²SCAN+rVV10 relaxation of a slab in our DFT code, 3 runs (60 to 156 atoms): 22 to 586 s each on 16 vCPUs (AMD EPYC, Intel Xeon).", "r²SCAN+rVV10 single point of a slab in our DFT code, 3 runs (60 to 156 atoms): 19 to 212 s each on 16 vCPUs (AMD EPYC, Intel Xeon)."]}